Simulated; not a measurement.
{"property": "how strain changes a point defect's energies", "host": "4H-SiC", "formula": "SiC", "defect": "Ti on a site of Si", "symbol": "Ti_Si", "method": "Plane-wave PAW DFT, in a supercell of 400 sites with one k-point at Γ, Gaussian smearing of 0.01 eV and no symmetry, at 0 K and without vibrations, dispersion or spin–orbit coupling. Each charge starts from its own lowest site, structure and spin, which a search of many sites, rebonded shapes and random moves had found in r²SCAN and HSE06, without strain and with an older build. HSE06 relaxed the atoms to 0.005 eV/Å without strain, and to 0.01 at each strain of the series. DD-r²SCAN and r²SCAN each moved the atoms again, without strain. Each method has its own lattice and elastic constants, and its cutoff's middle is 390 eV in HSE06, 450 eV in DD-r²SCAN and 450 eV in r²SCAN. DD-r²SCAN is a dielectric-dependent global hybrid on r²SCAN, whose 15.1% of exact exchange is the inverse of r²SCAN's optical permittivity. G₀W₀ gives only the slope of the host's gap, on r²SCAN's orbitals and lattice and among 6×6×2 k-points. Each relaxed cell was searched for lower electronic states, with an open shell's net spin held. A strained one starts from the unstrained structure and magnetic order, so another form may come lower under strain. Dipoles come from the stress less the perfect supercell's, averaged over the defect's own symmetry. Charged formation energies have Kumagai and Oba's correction, with r²SCAN's static permittivity and its slope in the strain. Their dipoles take the band edge's own slope, in place of the program's estimated offset.", "known_error": "Against measurements, and as a share of their mean size, HSE06 missed the volumes of 12 dopants in Si, Ge, GaAs and diamond by 20% on average, the pressure shifts of 16 levels in Si, Ge, GaAs and InP by 19%, and the traceless dipoles of 6 defects in Si and diamond by 26%, with every clear sign right. Most of those levels' shifts are largely the band's own. No other host was checked, and so no oxide or nitride.", "definitions": "Strain and stress are positive in tension. The conventional cell's a lies along x and its b in the plane of x and y, and tensors are listed as xx, yy, zz, yz, xz and xy. The elastic dipole is minus the formation energy's slope in the strain, with the atoms' chemical potentials fixed. The relaxation volume is that energy's slope in the pressure, where 1 Å³ is 6.24 meV/GPa. It's the crystal's change of volume at a fixed number of sites. An atom's listed neighbours are only its nearest, and may leave out bonds that are over about a tenth longer. A charged defect's values depend on where its electrons go, and have the Fermi level tied to the valence band's top unless they name the conduction band. Where a strain splits either edge, dipoles and slopes take its mean, while the series takes the highest valence state and the lowest conduction one. Under biaxial strain the crystal is a film on the named plane with a free face, and under uniaxial stress a bar along the named direction with free sides, both by linear elasticity. Slopes are for the printed orientation under each equivalent plane or direction. The series takes at each sign the one that lowers the energy most, as if the defect could turn. Each charge is oriented and turned by itself, so the difference of two charges' printed slopes needn't be a level's. The values hold only for the printed form and its copies under the host's symmetry. Any form on an unlike site or along an unlike bond (basal instead of along c, or the reverse) wasn't strained, though it can lie close in energy and have slopes of the other sign.", "notes": [], "host_crystal": {"space_group": "P6_3mc", "a_b_c_Å": {"HSE06": [3.073, 3.073, 10.056], "DD-r²SCAN": [3.069, 3.069, 10.048], "r²SCAN": [3.078, 3.078, 10.077]}, "volume_per_atom_Å3": {"HSE06": 10.28, "DD-r²SCAN": 10.25, "r²SCAN": 10.33}, "bulk_modulus_GPa": {"HSE06": 233, "DD-r²SCAN": 235, "r²SCAN": 227}, "elastic_constants_in_HSE06_GPa": {"C11": 528, "C12": 115, "C13": 58, "C33": 577, "C44": 171, "C66": 207}, "band_gap_eV": {"HSE06": 3.15, "DD-r²SCAN": 3.51, "r²SCAN": 2.61}, "gap_under_pressure_meV_per_GPa": {"HSE06": 2.4, "DD-r²SCAN": 3.0, "r²SCAN": 2.2, "G₀W₀": 4.4}, "dipole_to_add_per_unit_charge_for_the_conduction_band_in_HSE06_eV": [-2.6, -2.6, 6.7, 0.0, 0.0, 0.0]}, "states": [{"charge": 0, "net_spin_μB": 0, "structure_in_HSE06": {"point_group_within_0.1_Å": "3m", "in_words": "One Ti has 4 C at 1.99 to 2.02 Å, and lies on a site of Si, which in the perfect crystal has 4 neighbours at a mean 1.88 Å.", "nearest_atoms_Å": ["Ti 0.00 0.00 0.00", "C -1.64 -0.95 -0.60", "C 1.64 -0.95 -0.60", "C 0.00 1.90 -0.60", "C 0.00 0.00 2.02"]}, "Bader_charges_and_volumes_in_HSE06": "Ti +1.88 e and 8.3 Å³; the perfect host's C -2.87 e and 16.3 Å³; the perfect host's Si +2.87 e and 4.3 Å³", "elastic_dipole_eV": {"HSE06": [8.8, 8.8, 4.9, 0.0, 0.0, 0.0], "DD-r²SCAN": [9.0, 9.0, 4.9, 0.0, 0.0, 0.0], "r²SCAN": [8.8, 8.8, 4.8, 0.0, 0.0, 0.0]}, "relaxation_volume_Å3": {"HSE06": 5.1, "DD-r²SCAN": 5.2, "r²SCAN": 5.2}, "slopes_of_the_formation_energy": {"meV_per_%_of_biaxial_strain": {"(0 0 1)": {"HSE06": -166, "DD-r²SCAN": -171, "r²SCAN": -167}}, "meV_per_%_of_strain_under_uniaxial_stress": {"[1 0 0], [1 1 0], [0 1 0]": {"HSE06": -65, "DD-r²SCAN": -68, "r²SCAN": -67}}}}, {"charge": -1, "net_spin_μB": 1, "structure_in_HSE06": {"point_group_within_0.04_Å": "m", "in_words": "One Ti has 4 C at 2.02 to 2.11 Å, and lies on a site of Si, which in the perfect crystal has 4 neighbours at a mean 1.88 Å. The largest moments, in μB, are 0.77 on Ti.", "nearest_atoms_Å": ["Ti 0.00 0.00 0.00", "C -1.69 0.97 -0.55", "C 0.04 -1.98 -0.56", "C 1.73 0.95 -0.56", "C 0.02 -0.01 2.11"]}, "Bader_charges_and_volumes_in_HSE06": "Ti +1.69 e and 9.1 Å³", "elastic_dipole_eV": {"HSE06": [12.1, 10.7, 9.8, 0.6, -1.0, -1.3], "DD-r²SCAN": [12.4, 11.0, 10.0, 0.6, -1.0, -1.3], "r²SCAN": [11.6, 9.9, 9.0, 0.6, -1.0, -1.5]}, "relaxation_volume_Å3": {"HSE06": 7.5, "DD-r²SCAN": 7.6, "r²SCAN": 7.2}, "relaxation_volume_with_the_Fermi_level_at_the_conduction_band_Å3": {"HSE06": 7.1, "DD-r²SCAN": 7.1, "r²SCAN": 6.8}, "slopes_of_the_formation_energy": {"meV_per_%_of_biaxial_strain": {"(0 0 1)": {"HSE06": -209, "DD-r²SCAN": -216, "r²SCAN": -198}}, "meV_per_%_of_strain_under_uniaxial_stress": {"[1 0 0], [0 1 0]": {"HSE06": -91, "DD-r²SCAN": -95, "r²SCAN": -90}, "[1 1 0]": {"HSE06": -65, "DD-r²SCAN": -68, "r²SCAN": -59}}}}], "levels": [{"transition": "(0/-1)", "notes": ["In r²SCAN it lies outside the gap."], "above_the_valence_band_eV": {"HSE06": 3.01, "DD-r²SCAN": 3.17, "r²SCAN": 2.73}, "growth_of_its_distance_from_the_valence_band_meV_per_GPa": {"HSE06": 15, "DD-r²SCAN": 15, "r²SCAN": 12}, "growth_of_its_distance_from_the_conduction_band_meV_per_GPa": {"HSE06": -12, "DD-r²SCAN": -12, "r²SCAN": -10}}], "agreement_of_the_methods": "Each of the defect's volumes and slopes has 3 methods. Of the 10 that aren't close to zero, they agree on every sign, and their range is a median 6% of the largest size. They agree on the order of the charges' volumes.", "series_in_HSE06": {"hydrostatic_pressure": {"volume_change_%": [-1.5, 0.0, 1.5], "pressure_GPa": [3.6, 0.0, -3.38], "band_gap_eV": [3.154, 3.146, 3.137], "charge_0": {"change_in_formation_energy_meV": [113, 0, -110], "mean_distance_from_Ti_to_its_4_nearest_C_Å": [1.989, 1.998, 2.008]}, "charge_-1": {"change_in_formation_energy_meV": [164, 0, -162], "mean_distance_from_Ti_to_its_4_nearest_C_Å": [2.05, 2.061, 2.071]}, "(0/-1)_above_the_valence_band_eV": [3.059, 3.008, 2.956]}, "biaxial_strain_on_(0 0 1)": {"strain_%": [-2.0, -1.0, 0.0, 1.0, 2.0], "stress_GPa": [-13.71, -6.58, 0.0, 6.06, 11.62], "volume_change_per_unit_strain": 1.8, "band_gap_eV": [2.986, 3.073, 3.146, 3.145, 3.042], "rise_of_the_valence_top_beyond_its_mean_slope_meV": [14, 3, 0, 62, 158], "charge_0": {"change_in_formation_energy_meV": [316, 162, 0, -168, -340], "mean_distance_from_Ti_to_its_4_nearest_C_Å": [1.975, 1.987, 1.998, 2.011, 2.023]}, "charge_-1": {"change_in_formation_energy_meV": [387, 202, 0, -273, -582], "mean_distance_from_Ti_to_its_4_nearest_C_Å": [2.032, 2.046, 2.061, 2.075, 2.09]}, "(0/-1)_above_the_valence_band_eV": [3.079, 3.047, 3.008, 2.903, 2.766], "notes": ["At -2%, (0/-1) lies in the conduction band, so the charge -1 isn't stable in the gap there, though the supercell holds it."]}, "uniaxial_stress_along_[1 0 0]_unless_another_is_named": {"strain_%": [-1.0, 0.0, 1.0], "stress_GPa": [-5.12, 0.0, 4.87], "volume_change_per_unit_strain": 0.71, "band_gap_eV": [3.04, 3.146, 3.068], "rise_of_the_valence_top_beyond_its_mean_slope_meV": [55, 0, 50], "charge_0": {"change_in_formation_energy_meV": [62, 0, -69], "mean_distance_from_Ti_to_its_4_nearest_C_Å": [1.994, 1.998, 2.003]}, "charge_-1": {"direction": ["[1 1 0]", null, "[1 0 0]"], "change_in_formation_energy_meV": [6, 0, -148], "mean_distance_from_Ti_to_its_4_nearest_C_Å": [2.055, 2.061, 2.066]}, "(0/-1)_above_the_valence_band_eV": [2.952, 3.008, 2.928]}}, "run_times": ["HSE06 relaxation and search for lower states of the perfect supercell, in the DFT code (400 atoms): 36 s on one H200.", "HSE06 relaxation and search for lower states, in the DFT code, 2 runs (400 atoms): 41 to 77 s each on one H200.", "HSE06 relaxations and searches for lower states under strain of the perfect supercell, in the DFT code, 3 runs (400 atoms): 63 to 113 s each on one H200.", "HSE06 relaxations and searches for lower states under strain, in the DFT code, 2 runs (400 atoms): 312 to 494 s each on one H200.", "HSE06 relaxations and searches for lower states under strain of the perfect supercell, in the DFT code (400 atoms): 61 s on one H100.", "DD-r²SCAN relaxation and search for lower states of the perfect supercell, in the DFT code (400 atoms): 45 s on one H100.", "DD-r²SCAN relaxation and search for lower states, in the DFT code (400 atoms): 52 s on one H200.", "DD-r²SCAN relaxation and search for lower states, in the DFT code (400 atoms): 104 s on one H100.", "r²SCAN relaxation and search for lower states of the perfect supercell, in the DFT code (400 atoms): 122 s on 16 vCPUs (AMD EPYC).", "r²SCAN relaxation and search for lower states, in the DFT code, 2 runs (400 atoms): 178 to 512 s each on 16 vCPUs (AMD EPYC)."]}